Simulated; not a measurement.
{"series": "On ScF₃(100) at its sixfold site, one Sc atom takes one PMe₃ after another", "what_changes": "their number", "about": "These values are gathered from the members' own records, and the series may have further members that aren't given here. A pair of members is compared in the methods that have both. The methods disagree on it if two put it in opposite orders, each by more than any stated margin, and it's otherwise too close to tell if one is within that margin. Signs are counted likewise. A percentage is null where the mean size is within the margin. Agreement between methods doesn't show that they're right.", "quantities": [{"quantity": "the energy to take up the last ligand, in eV", "methods_and_checks": ["A model of a step in thermal atomic layer etching. Materials and reagents are varied systematically, so this pair needn't be a known or workable etch. Each value is the energy of its equation's right side less the left, so a large positive one is a very unfavourable step. What isn't in square brackets is a gas. Each gas is the one written molecule, though some would condense or form dimers, as those of Al and Ga do strongly. Plane-wave PAW DFT, with no zero-point terms. Learned potentials proposed the structures, r²SCAN+rVV10 converged them, and any other method is a single point on those. RPBE has no dispersion term, so can put a state that dispersion binds, as it does a large adsorbed molecule, far too high. This sort of step hasn't been checked against measurements on surfaces. With two or more ligands on the atom, one search alone can miss a far lower form. "], "members": [{"member": "1", "note": "[surface] + PMe₃ → [Sc with 1 PMe₃]. With 1 PMe₃, 1 of the surface's own F has gone to a new site, and that state's energy includes this, on which the methods can differ much. PMe₃ is trimethylphosphine. By a learned potential, the surface with 1 PMe₃ on its Sc atom is metastable by about 0.6 eV. Its own record lists a doubt.", "r²SCAN+rVV10": -1.24, "HSE06-D3(BJ)": -1.32, "rev-vdW-DF2": -1.09, "RPBE": -0.46, "ωB97M-V": -1.19}, {"member": "2", "note": "[Sc with 1 PMe₃] + PMe₃ → [Sc with 2 PMe₃]. With 1 PMe₃, 1 of the surface's own F has gone to a new site, and that state's energy includes this, on which the methods can differ much. With 2 PMe₃, 1 of the surface's own F has gone to a new site, and that state's energy includes this, on which the methods can differ much. PMe₃ is trimethylphosphine. By a learned potential, the surface with 2 PMe₃ on its Sc atom is metastable by about 1.3 eV. Its own record lists a doubt.", "r²SCAN+rVV10": -0.54, "HSE06-D3(BJ)": -0.47, "rev-vdW-DF2": -0.27, "RPBE": 1.04, "ωB97M-V": -0.49}], "agreement": {"margin": 0.03, "all methods but RPBE": {"on_each_member's_sign": {"agree": 2, "disagree": 0}, "on_each_pair's_order": {"agree": 1, "disagree": 0}}, "all methods": {"on_each_member's_sign": {"agree": 1, "disagree": 1}, "on_each_pair's_order": {"agree": 1, "disagree": 0}}, "HSE06-D3(BJ) against r²SCAN+rVV10": {"on_each_member's_sign": {"agree": 2, "disagree": 0}, "on_each_pair's_order": {"agree": 1, "disagree": 0}, "mean_difference": -0.005, "mean_absolute_difference_as_percent_of_the_mean_size": 8.4, "mean_absolute_difference_in_changes_between_members_as_percent_of_their_mean_size": 21.4}, "rev-vdW-DF2 against r²SCAN+rVV10": {"on_each_member's_sign": {"agree": 2, "disagree": 0}, "on_each_pair's_order": {"agree": 1, "disagree": 0}, "mean_difference": 0.21, "mean_absolute_difference_as_percent_of_the_mean_size": 23.6, "mean_absolute_difference_in_changes_between_members_as_percent_of_their_mean_size": 17.1}, "ωB97M-V against r²SCAN+rVV10": {"on_each_member's_sign": {"agree": 2, "disagree": 0}, "on_each_pair's_order": {"agree": 1, "disagree": 0}, "mean_difference": 0.05, "mean_absolute_difference_as_percent_of_the_mean_size": 5.6, "mean_absolute_difference_in_changes_between_members_as_percent_of_their_mean_size": 0.0}, "RPBE against r²SCAN+rVV10": {"on_each_member's_sign": {"agree": 1, "disagree": 1}, "on_each_pair's_order": {"agree": 1, "disagree": 0}, "mean_difference": 1.18, "mean_absolute_difference_as_percent_of_the_mean_size": 132.6, "mean_absolute_difference_in_changes_between_members_as_percent_of_their_mean_size": 114.3}}}, {"quantity": "the energy for the atom to leave with its ligands, in eV", "methods_and_checks": ["A model of a step in thermal atomic layer etching. Materials and reagents are varied systematically, so this pair needn't be a known or workable etch. Each value is the energy of its equation's right side less the left, so a large positive one is a very unfavourable step. What isn't in square brackets is a gas. Each gas is the one written molecule, though some would condense or form dimers, as those of Al and Ga do strongly. Plane-wave PAW DFT, with no zero-point terms. Learned potentials proposed the structures, r²SCAN+rVV10 converged them, and any other method is a single point on those. RPBE has no dispersion term, so can put a state that dispersion binds, as it does a large adsorbed molecule, far too high. This sort of step hasn't been checked against measurements on surfaces. With two or more ligands on the atom, one search alone can miss a far lower form. "], "members": [{"member": "1", "note": "[Sc with 1 PMe₃] → [vacancy] + ScF₃(PMe₃). With 1 PMe₃, 1 of the surface's own F has gone to a new site, and that state's energy includes this, on which the methods can differ much. By a learned potential, the surface with 1 PMe₃ on its Sc atom is metastable by about 0.6 eV. Its own record lists a doubt.", "r²SCAN+rVV10": 4.44, "HSE06-D3(BJ)": 5.0, "rev-vdW-DF2": 4.15, "RPBE": 3.59, "ωB97M-V": 4.49}, {"member": "2", "note": "[Sc with 2 PMe₃] → [vacancy] + ScF₃(PMe₃)₂. With 2 PMe₃, 1 of the surface's own F has gone to a new site, and that state's energy includes this, on which the methods can differ much. By a learned potential, the surface with 2 PMe₃ on its Sc atom is metastable by about 1.3 eV. Its own record lists a doubt.", "r²SCAN+rVV10": 4.12, "HSE06-D3(BJ)": 4.62, "rev-vdW-DF2": 3.68, "RPBE": 2.07, "ωB97M-V": 4.16}], "agreement": {"margin": 0.03, "all methods but RPBE": {"on_each_member's_sign": {"agree": 2, "disagree": 0}, "on_each_pair's_order": {"agree": 1, "disagree": 0}}, "all methods": {"on_each_member's_sign": {"agree": 2, "disagree": 0}, "on_each_pair's_order": {"agree": 1, "disagree": 0}}, "HSE06-D3(BJ) against r²SCAN+rVV10": {"on_each_member's_sign": {"agree": 2, "disagree": 0}, "on_each_pair's_order": {"agree": 1, "disagree": 0}, "mean_difference": 0.53, "mean_absolute_difference_as_percent_of_the_mean_size": 12.4, "mean_absolute_difference_in_changes_between_members_as_percent_of_their_mean_size": 18.7}, "rev-vdW-DF2 against r²SCAN+rVV10": {"on_each_member's_sign": {"agree": 2, "disagree": 0}, "on_each_pair's_order": {"agree": 1, "disagree": 0}, "mean_difference": -0.365, "mean_absolute_difference_as_percent_of_the_mean_size": 8.5, "mean_absolute_difference_in_changes_between_members_as_percent_of_their_mean_size": 46.9}, "ωB97M-V against r²SCAN+rVV10": {"on_each_member's_sign": {"agree": 2, "disagree": 0}, "on_each_pair's_order": {"agree": 1, "disagree": 0}, "mean_difference": 0.045, "mean_absolute_difference_as_percent_of_the_mean_size": 1.1, "mean_absolute_difference_in_changes_between_members_as_percent_of_their_mean_size": 3.1}, "RPBE against r²SCAN+rVV10": {"on_each_member's_sign": {"agree": 2, "disagree": 0}, "on_each_pair's_order": {"agree": 1, "disagree": 0}, "mean_difference": -1.45, "mean_absolute_difference_as_percent_of_the_mean_size": 33.9, "mean_absolute_difference_in_changes_between_members_as_percent_of_their_mean_size": 375.0}}}, {"quantity": "the energy of the whole removal from this site, in eV", "methods_and_checks": ["A model of a step in thermal atomic layer etching. Materials and reagents are varied systematically, so this pair needn't be a known or workable etch. Each value is the energy of its equation's right side less the left, so a large positive one is a very unfavourable step. What isn't in square brackets is a gas. Each gas is the one written molecule, though some would condense or form dimers, as those of Al and Ga do strongly. Plane-wave PAW DFT, with no zero-point terms. Learned potentials proposed the structures, r²SCAN+rVV10 converged them, and any other method is a single point on those. RPBE has no dispersion term, so can put a state that dispersion binds, as it does a large adsorbed molecule, far too high. This sort of step hasn't been checked against measurements on surfaces. With two or more ligands on the atom, one search alone can miss a far lower form. "], "members": [{"member": "1", "note": "[surface] + PMe₃ → [vacancy] + ScF₃(PMe₃). Its own record lists a doubt.", "r²SCAN+rVV10": 3.2, "HSE06-D3(BJ)": 3.68, "rev-vdW-DF2": 3.06, "RPBE": 3.13, "ωB97M-V": 3.3}, {"member": "2", "note": "[surface] + 2 PMe₃ → [vacancy] + ScF₃(PMe₃)₂. Its own record lists a doubt.", "r²SCAN+rVV10": 2.34, "HSE06-D3(BJ)": 2.84, "rev-vdW-DF2": 2.32, "RPBE": 2.65, "ωB97M-V": 2.48}], "agreement": {"margin": 0.03, "all methods but RPBE": {"on_each_member's_sign": {"agree": 2, "disagree": 0}, "on_each_pair's_order": {"agree": 1, "disagree": 0}}, "all methods": {"on_each_member's_sign": {"agree": 2, "disagree": 0}, "on_each_pair's_order": {"agree": 1, "disagree": 0}}, "HSE06-D3(BJ) against r²SCAN+rVV10": {"on_each_member's_sign": {"agree": 2, "disagree": 0}, "on_each_pair's_order": {"agree": 1, "disagree": 0}, "mean_difference": 0.49, "mean_absolute_difference_as_percent_of_the_mean_size": 17.7, "mean_absolute_difference_in_changes_between_members_as_percent_of_their_mean_size": 2.3}, "rev-vdW-DF2 against r²SCAN+rVV10": {"on_each_member's_sign": {"agree": 2, "disagree": 0}, "on_each_pair's_order": {"agree": 1, "disagree": 0}, "mean_difference": -0.08, "mean_absolute_difference_as_percent_of_the_mean_size": 2.9, "mean_absolute_difference_in_changes_between_members_as_percent_of_their_mean_size": 14.0}, "ωB97M-V against r²SCAN+rVV10": {"on_each_member's_sign": {"agree": 2, "disagree": 0}, "on_each_pair's_order": {"agree": 1, "disagree": 0}, "mean_difference": 0.12, "mean_absolute_difference_as_percent_of_the_mean_size": 4.3, "mean_absolute_difference_in_changes_between_members_as_percent_of_their_mean_size": 4.7}, "RPBE against r²SCAN+rVV10": {"on_each_member's_sign": {"agree": 2, "disagree": 0}, "on_each_pair's_order": {"agree": 1, "disagree": 0}, "mean_difference": 0.12, "mean_absolute_difference_as_percent_of_the_mean_size": 6.9, "mean_absolute_difference_in_changes_between_members_as_percent_of_their_mean_size": 44.2}}}, {"quantity": "the energy of the whole removal from the bulk crystal, in eV", "methods_and_checks": ["A model of a step in thermal atomic layer etching. Materials and reagents are varied systematically, so this pair needn't be a known or workable etch. Each value is the energy of its equation's right side less the left, so a large positive one is a very unfavourable step. What isn't in square brackets is a gas. Each gas is the one written molecule, though some would condense or form dimers, as those of Al and Ga do strongly. Plane-wave PAW DFT, with no zero-point terms. Learned potentials proposed the structures, r²SCAN+rVV10 converged them, and any other method is a single point on those. RPBE has no dispersion term, so can put a state that dispersion binds, as it does a large adsorbed molecule, far too high. This sort of step hasn't been checked against measurements on surfaces. With two or more ligands on the atom, one search alone can miss a far lower form. "], "members": [{"member": "1", "note": "[Sc's share of the crystal] + PMe₃ → ScF₃(PMe₃). Its own record lists a doubt.", "r²SCAN+rVV10": 2.39, "HSE06-D3(BJ)": 2.31, "rev-vdW-DF2": 1.99, "RPBE": 1.41, "ωB97M-V": 2.49}, {"member": "2", "note": "[Sc's share of the crystal] + 2 PMe₃ → ScF₃(PMe₃)₂. Its own record lists a doubt.", "r²SCAN+rVV10": 1.53, "HSE06-D3(BJ)": 1.46, "rev-vdW-DF2": 1.25, "RPBE": 0.93, "ωB97M-V": 1.68}], "agreement": {"margin": 0.03, "all methods but RPBE": {"on_each_member's_sign": {"agree": 2, "disagree": 0}, "on_each_pair's_order": {"agree": 1, "disagree": 0}}, "all methods": {"on_each_member's_sign": {"agree": 2, "disagree": 0}, "on_each_pair's_order": {"agree": 1, "disagree": 0}}, "HSE06-D3(BJ) against r²SCAN+rVV10": {"on_each_member's_sign": {"agree": 2, "disagree": 0}, "on_each_pair's_order": {"agree": 1, "disagree": 0}, "mean_difference": -0.075, "mean_absolute_difference_as_percent_of_the_mean_size": 3.8, "mean_absolute_difference_in_changes_between_members_as_percent_of_their_mean_size": 1.2}, "rev-vdW-DF2 against r²SCAN+rVV10": {"on_each_member's_sign": {"agree": 2, "disagree": 0}, "on_each_pair's_order": {"agree": 1, "disagree": 0}, "mean_difference": -0.34, "mean_absolute_difference_as_percent_of_the_mean_size": 17.3, "mean_absolute_difference_in_changes_between_members_as_percent_of_their_mean_size": 14.0}, "ωB97M-V against r²SCAN+rVV10": {"on_each_member's_sign": {"agree": 2, "disagree": 0}, "on_each_pair's_order": {"agree": 1, "disagree": 0}, "mean_difference": 0.125, "mean_absolute_difference_as_percent_of_the_mean_size": 6.4, "mean_absolute_difference_in_changes_between_members_as_percent_of_their_mean_size": 5.8}, "RPBE against r²SCAN+rVV10": {"on_each_member's_sign": {"agree": 2, "disagree": 0}, "on_each_pair's_order": {"agree": 1, "disagree": 0}, "mean_difference": -0.79, "mean_absolute_difference_as_percent_of_the_mean_size": 40.3, "mean_absolute_difference_in_changes_between_members_as_percent_of_their_mean_size": 44.2}}}]}